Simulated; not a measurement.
{"material": "P6₃mc CuI(10-10) on P-3m1 PtS₂(0001)", "family": "junctions of semiconductors and insulators", "design": {"substrate": "PtS2", "film": "CuI P6_3mc", "fit": 1}, "method": "One abrupt interface between two stoichiometric slabs in vacuum, at 0 K, with the film strained to the substrate. Indices are on the axes of each space group's standard setting. Each crystal was relaxed beforehand in r²SCAN+rVV10 in VASP. The learned potential PET-MAD ranked its faces and endings, and with D3 chose the arrangement, and but for magnetic metals and some other magnets set the film's thinning and inner displacements and each slab's far face, which DFT holds as they are. r²SCAN+rVV10 in our DFT code (PAW, 480 eV, dipole correction) relaxed up to 6 Å on each side of the interface, and the same atoms of each slab alone, for up to three pairs of endings. The values are those of the pair with the highest work of separation less the cost of its two cuts, which is the potential's less what the bare slabs gain in DFT. Band edges are those of the unstrained bulk crystals in HSE06, plus any spin–orbit shift from r²SCAN in VASP, lined up by the atoms' potentials in each slab's middle, and followed to the interface along any field there.", "check_against_measurements": {"summary": "The valence offsets were compared with published measurements on 103 pairs, whatever face was measured, and the conduction offsets on 40, many of them derived from measured gaps. They were 0.91 and 0.93 eV off (root mean square). Half of the valence offsets were within 0.38 eV, but 19 missed by over 1 eV, and the worst by 3.9 eV. Sorted afterwards, those with a face that is said to be made neutral by a partly filled plane, or with a warning of a field, did no better than predicting no change, and those with a gap of over 6 eV were about 1.2 eV off. The work and the dipole are unchecked. About a fifth of the library was added after this comparison: most of its magnets, ordered alloys and semimetals, every crystal of over 24 atoms, and those with Pr, Nd or a noble gas.", "properties": {"valence offset": {"bar": "missed, with a mean error in a change of 0.92 eV, against a bar of 0.35 and 1.76 for predicting no change", "least_change_taken_as_resolved": "0.95 eV"}, "conduction offset": {"bar": "missed, with a mean error in a change of 0.70 eV, against a bar of 0.35 and 1.42 for predicting no change", "least_change_taken_as_resolved": "0.95 eV"}}}, "warnings": ["Nothing tests how far the two crystals would react in time, or whether this interface could be grown. Other faces, endings or oxygen contents can give very different values."], "caution": "Some of these results are doubtful; see the notes after them.", "substrate": {"formula": "PtS2", "space_group": "P-3m1", "lattice_lengths_A": [3.556, 3.556, 5.094], "face": "(0001)", "cells_in_the_ending": 1, "outer_planes_before_relaxing": "S, Pt at 1.2 Å, S at 2.5 Å", "on_the_relaxed_bare_face": "each element's outermost atom lies at a depth of 0.0 Å for S and 1.2 Å for Pt", "hse06_gap_eV": 1.2, "r2scan_rvv10_gap_without_spin_orbit_coupling_eV": 0.73, "spin_orbit_coupling_included": true, "bare_ionisation_energy_eV": 5.98, "bare_electron_affinity_eV": 4.78}, "film": {"formula": "CuI", "space_group": "P6_3mc", "lattice_lengths_A": [4.216, 4.216, 6.964], "face": "(10-10)", "cells_in_the_ending": 1, "outer_planes_before_relaxing": "CuI, CuI at 1.2 Å", "on_the_relaxed_bare_face": "each element's outermost atom lies at a depth of 0.0 Å for I and 1.3 Å for Cu", "note": "The lattice lengths are the unstrained crystal's, and the bare levels the strained film's.", "hse06_gap_eV": 2.59, "r2scan_rvv10_gap_without_spin_orbit_coupling_eV": 1.72, "spin_orbit_coupling_included": true, "bare_ionisation_energy_eV": 5.57, "bare_electron_affinity_eV": 2.97}, "fit": "3 cells of CuI(10-10) on 8 of PtS₂(0001), with [0001] along [11-20], in 87.6 Å² and 180 atoms; the film is strained by +2.1% and −2.6% in the plane and +0.6% along its normal", "values": {"valence_offset_eV": 0.45, "conduction_offset_eV": 1.84, "work_of_separation_J_per_m2": 0.18, "shortest_distance_across_A": 2.22, "interface_dipole_eV": 0.04, "alignment": "staggered (type II), with the lower conduction edge in PtS₂ and the higher valence edge in CuI"}, "standard_errors": {"valence_offset_eV": 0.2, "conduction_offset_eV": 0.2, "interface_dipole_eV": 0.2}, "definitions": {"valence_offset_eV": "The film's valence edge less the substrate's.", "conduction_offset_eV": "The film's conduction edge less the substrate's.", "work_of_separation_J_per_m2": "The energy to part the interface into two relaxed slabs, with the film still strained.", "shortest_distance_across_A": "The shortest distance between an atom of the substrate and one of the film.", "interface_dipole_eV": "How far joining raises the film's levels against the substrate's, from where a common vacuum level puts them.", "standard_errors": "Rough allowances for tied endings, a field in a slab, charge in r²SCAN's bands or a semimetal's gap on the k-mesh. They aren't statistical, and leave out the method's own error."}, "search": ["the learned potential PET-MAD, with D3's dispersion, relaxed 32 placings, and has a work of separation of 0.27 J/m² for this one", "PtS₂ ends, before relaxing and in one cell of its face, in S, Pt at 1.2 Å, S at 2.5 Å", "CuI ends, before relaxing and in one cell of its face, in CuI, CuI at 1.2 Å"], "other_endings": [], "bonding": "shortest distance across 2.22 Å (Cu–S, the film's atom first); contacts within 1.17 times their covalent radii and 0.7 Å of both atoms' shortest: Cu–S 3.4 per nm² at 2.22–2.29 Å", "structure": {"cell_A": [[7.112, 0.0, 0.0], [0.0, 12.319, 0.0], [0.0, 0.0, 56.0]], "symbols": "S Pt S S Pt S S Pt S S Pt S S Pt S S Pt S S Pt S S Pt S S Pt S S Pt S S Pt S S Pt S S Pt S S Pt S S Pt S S Pt S S Pt S S Pt S S Pt S S Pt S S Pt S S Pt S S Pt S S Pt S S Pt S S Pt S S Pt S S Pt S S Pt S S Pt S S Pt S S Pt S S Pt S S Pt S S Pt S S Pt S S Pt S S Pt S S Pt S S Pt S Cu I Cu I Cu I Cu I Cu I Cu I Cu I Cu I Cu I Cu I Cu I Cu I Cu I Cu I Cu I Cu I Cu I Cu I Cu I Cu I Cu I Cu I Cu I Cu I Cu I Cu I Cu I Cu I Cu I Cu I", "substrate_atoms": 120, "positions_from_the_learned_potential_A": [[1.77, 1.02, 7.34], [7.11, 12.31, 8.58], [7.11, 2.05, 9.79], [1.78, 1.03, 12.43], [0.0, 0.0, 13.65], [-0.0, 2.05, 14.88], [1.78, 1.03, 17.52], [0.0, 0.0, 18.74], [-0.0, 2.05, 19.97], [1.78, 1.03, 22.61], [0.0, 0.0, 23.84], [-0.0, 2.05, 25.06], [1.79, 1.04, 27.72], [0.01, 12.3, 28.93], [0.06, 2.0, 30.23], [5.33, 1.02, 7.34], [3.55, 12.31, 8.58], [3.55, 2.05, 9.79], [5.33, 1.03, 12.43], [3.56, 0.0, 13.65], [3.56, 2.05, 14.88], [5.33, 1.03, 17.52], [3.56, 0.0, 18.74], [3.56, 2.05, 19.97], [5.33, 1.03, 22.61], [3.56, 0.0, 23.84], [3.56, 2.05, 25.06], [5.34, 1.02, 27.73], [3.56, 0.0, 28.94], [3.53, 2.05, 30.19], [3.55, 4.1, 7.34], [1.77, 3.07, 8.58], [1.77, 5.13, 9.79], [3.56, 4.11, 12.43], [1.78, 3.08, 13.65], [1.78, 5.13, 14.88], [3.56, 4.11, 17.52], [1.78, 3.08, 18.74], [1.78, 5.13, 19.97], [3.56, 4.11, 22.61], [1.78, 3.08, 23.84], [1.78, 5.13, 25.06], [3.56, 4.09, 27.75], [1.78, 3.07, 28.97], [1.71, 5.12, 30.24], [1.77, 7.18, 7.34], [7.11, 6.15, 8.58], [7.11, 8.21, 9.79], [1.78, 7.19, 12.43], [-0.0, 6.16, 13.65], [-0.0, 8.21, 14.88], [1.78, 7.19, 17.52], [-0.0, 6.16, 18.74], [-0.0, 8.21, 19.97], [1.78, 7.19, 22.61], [-0.0, 6.16, 23.84], [-0.0, 8.21, 25.06], [1.76, 7.18, 27.71], [7.09, 6.16, 28.96], [0.03, 8.27, 30.19], [7.11, 4.1, 7.34], [5.33, 3.07, 8.58], [5.33, 5.13, 9.79], [-0.0, 4.11, 12.43], [5.33, 3.08, 13.65], [5.33, 5.13, 14.88], [-0.0, 4.11, 17.52], [5.33, 3.08, 18.74], [5.33, 5.13, 19.97], [-0.0, 4.11, 22.61], [5.33, 3.08, 23.84], [5.33, 5.13, 25.06], [7.09, 4.1, 27.75], [5.32, 3.07, 28.98], [5.3, 5.14, 30.13], [5.33, 7.18, 7.34], [3.55, 6.15, 8.58], [3.55, 8.21, 9.79], [5.33, 7.19, 12.43], [3.56, 6.16, 13.65], [3.56, 8.21, 14.88], [5.33, 7.19, 17.52], [3.56, 6.16, 18.74], [3.56, 8.21, 19.97], [5.33, 7.19, 22.61], [3.56, 6.16, 23.84], [3.56, 8.21, 25.06], [5.32, 7.17, 27.73], [3.54, 6.16, 28.95], [3.54, 8.21, 30.16], [3.55, 10.26, 7.34], [1.77, 9.23, 8.58], [1.77, 11.29, 9.79], [3.56, 10.27, 12.43], [1.78, 9.24, 13.65], [1.78, 11.29, 14.88], [3.56, 10.27, 17.52], [1.78, 9.24, 18.74], [1.78, 11.29, 19.97], [3.56, 10.27, 22.61], [1.78, 9.24, 23.84], [1.78, 11.29, 25.06], [3.57, 10.27, 27.71], [1.79, 9.24, 28.91], [1.79, 11.29, 30.17], [7.11, 10.26, 7.34], [5.33, 9.23, 8.58], [5.33, 11.29, 9.79], [7.11, 10.27, 12.43], [5.33, 9.24, 13.65], [5.33, 11.29, 14.88], [7.11, 10.27, 17.52], [5.33, 9.24, 18.74], [5.33, 11.29, 19.97], [7.11, 10.27, 22.61], [5.33, 9.24, 23.84], [5.33, 11.29, 25.06], [7.11, 10.27, 27.7], [5.33, 9.25, 28.93], [5.34, 11.28, 30.15], [3.92, 11.14, 47.24], [1.82, 11.26, 48.66], [0.94, 1.0, 47.42], [5.43, 0.89, 47.51], [4.21, 1.07, 45.27], [1.63, 1.05, 44.93], [0.59, 11.31, 43.77], [5.11, 11.32, 43.77], [4.15, 3.1, 41.37], [1.56, 3.1, 41.36], [0.59, 1.04, 40.09], [5.11, 1.05, 40.1], [4.15, 1.05, 37.69], [1.56, 1.05, 37.69], [0.66, 11.32, 36.27], [5.14, 11.32, 36.53], [4.29, 3.1, 34.11], [1.72, 3.08, 33.93], [0.46, 1.34, 32.39], [5.11, 0.98, 33.02], [3.92, 2.93, 47.24], [1.82, 3.05, 48.66], [0.94, 5.1, 47.42], [5.43, 5.0, 47.51], [4.21, 5.18, 45.27], [1.63, 5.15, 44.93], [0.59, 3.1, 43.77], [5.11, 3.1, 43.77], [4.15, 7.21, 41.37], [1.56, 7.21, 41.36], [0.59, 5.15, 40.09], [5.11, 5.16, 40.1], [4.15, 5.15, 37.69], [1.56, 5.15, 37.69], [0.67, 3.1, 36.31], [5.18, 3.09, 36.57], [4.27, 7.17, 34.12], [1.7, 7.22, 33.92], [1.05, 5.14, 32.38], [5.57, 5.14, 33.33], [3.92, 7.03, 47.24], [1.82, 7.16, 48.66], [0.94, 9.21, 47.42], [5.43, 9.11, 47.51], [4.21, 9.29, 45.27], [1.63, 9.26, 44.93], [0.59, 7.2, 43.77], [5.11, 7.21, 43.77], [4.15, 11.31, 41.37], [1.56, 11.31, 41.36], [0.59, 9.26, 40.09], [5.11, 9.26, 40.1], [4.15, 9.26, 37.69], [1.56, 9.26, 37.69], [0.66, 7.21, 36.32], [5.18, 7.22, 36.57], [3.97, 11.33, 34.2], [1.45, 11.32, 33.83], [0.38, 8.83, 32.35], [5.09, 9.31, 33.08]], "relaxed_positions_A": [[1.77, 1.02, 7.34], [7.11, 12.31, 8.58], [7.11, 2.05, 9.79], [1.78, 1.03, 12.43], [0.0, 0.0, 13.65], [0.0, 2.05, 14.88], [1.78, 1.03, 17.52], [0.0, 0.0, 18.74], [0.0, 2.05, 19.97], [1.78, 1.03, 22.61], [0.0, 0.0, 23.84], [0.0, 2.05, 25.06], [1.79, 1.03, 27.73], [0.01, 12.3, 28.94], [0.07, 1.99, 30.26], [5.33, 1.02, 7.34], [3.55, 12.31, 8.58], [3.55, 2.05, 9.79], [5.33, 1.03, 12.43], [3.56, 0.0, 13.65], [3.56, 2.05, 14.88], [5.33, 1.03, 17.52], [3.56, 0.0, 18.74], [3.56, 2.05, 19.97], [5.33, 1.03, 22.61], [3.56, 0.0, 23.84], [3.56, 2.05, 25.06], [5.35, 1.02, 27.75], [3.56, -0.01, 28.95], [3.52, 2.04, 30.2], [3.55, 4.1, 7.34], [1.77, 3.07, 8.58], [1.77, 5.13, 9.79], [3.56, 4.11, 12.43], [1.78, 3.08, 13.65], [1.78, 5.13, 14.88], [3.56, 4.11, 17.52], [1.78, 3.08, 18.74], [1.78, 5.13, 19.97], [3.56, 4.11, 22.61], [1.78, 3.08, 23.84], [1.78, 5.13, 25.06], [3.56, 4.08, 27.76], [1.77, 3.06, 28.97], [1.72, 5.12, 30.26], [1.77, 7.18, 7.34], [7.11, 6.15, 8.58], [7.11, 8.21, 9.79], [1.78, 7.19, 12.43], [0.0, 6.16, 13.65], [0.0, 8.21, 14.88], [1.78, 7.19, 17.52], [0.0, 6.16, 18.74], [0.0, 8.21, 19.97], [1.78, 7.19, 22.61], [0.0, 6.16, 23.84], [0.0, 8.21, 25.06], [1.76, 7.17, 27.73], [7.09, 6.15, 28.97], [0.04, 8.26, 30.21], [7.11, 4.1, 7.34], [5.33, 3.07, 8.58], [5.33, 5.13, 9.79], [0.0, 4.11, 12.43], [5.33, 3.08, 13.65], [5.33, 5.13, 14.88], [0.0, 4.11, 17.52], [5.33, 3.08, 18.74], [5.33, 5.13, 19.97], [0.0, 4.11, 22.61], [5.33, 3.08, 23.84], [5.33, 5.13, 25.06], [7.08, 4.09, 27.76], [5.32, 3.06, 28.99], [5.3, 5.13, 30.16], [5.33, 7.18, 7.34], [3.55, 6.15, 8.58], [3.55, 8.21, 9.79], [5.33, 7.19, 12.43], [3.56, 6.16, 13.65], [3.56, 8.21, 14.88], [5.33, 7.19, 17.52], [3.56, 6.16, 18.74], [3.56, 8.21, 19.97], [5.33, 7.19, 22.61], [3.56, 6.16, 23.84], [3.56, 8.21, 25.06], [5.32, 7.16, 27.74], [3.54, 6.15, 28.95], [3.54, 8.2, 30.17], [3.55, 10.26, 7.34], [1.77, 9.23, 8.58], [1.77, 11.29, 9.79], [3.56, 10.27, 12.43], [1.78, 9.24, 13.65], [1.78, 11.29, 14.88], [3.56, 10.27, 17.52], [1.78, 9.24, 18.74], [1.78, 11.29, 19.97], [3.56, 10.27, 22.61], [1.78, 9.24, 23.84], [1.78, 11.29, 25.06], [3.58, 10.26, 27.71], [1.79, 9.24, 28.92], [1.79, 11.28, 30.17], [7.11, 10.26, 7.34], [5.33, 9.23, 8.58], [5.33, 11.29, 9.79], [7.11, 10.27, 12.43], [5.33, 9.24, 13.65], [5.33, 11.29, 14.88], [7.11, 10.27, 17.52], [5.33, 9.24, 18.74], [5.33, 11.29, 19.97], [7.11, 10.27, 22.61], [5.33, 9.24, 23.84], [5.33, 11.29, 25.06], [7.1, 10.26, 27.71], [5.33, 9.24, 28.95], [5.34, 11.27, 30.17], [3.92, 11.14, 47.25], [1.82, 11.27, 48.66], [0.94, 1.0, 47.42], [5.43, 0.9, 47.51], [4.2, 1.08, 45.27], [1.62, 1.05, 44.94], [0.59, 11.32, 43.77], [5.11, 11.32, 43.77], [4.15, 3.11, 41.37], [1.56, 3.11, 41.36], [0.59, 1.05, 40.1], [5.11, 1.06, 40.1], [4.15, 1.05, 37.7], [1.56, 1.05, 37.69], [0.66, 11.32, 36.28], [5.14, 11.32, 36.53], [4.29, 3.1, 34.12], [1.72, 3.09, 33.94], [0.47, 1.36, 32.42], [5.1, 0.99, 32.99], [3.92, 2.93, 47.25], [1.82, 3.05, 48.66], [0.94, 5.11, 47.42], [5.43, 5.0, 47.51], [4.2, 5.19, 45.27], [1.62, 5.16, 44.94], [0.59, 3.1, 43.77], [5.11, 3.11, 43.77], [4.15, 7.21, 41.37], [1.56, 7.21, 41.36], [0.59, 5.16, 40.1], [5.11, 5.16, 40.1], [4.15, 5.16, 37.7], [1.56, 5.16, 37.69], [0.67, 3.1, 36.34], [5.18, 3.09, 36.56], [4.28, 7.18, 34.13], [1.7, 7.21, 33.95], [1.08, 5.15, 32.39], [5.6, 5.15, 33.34], [3.92, 7.04, 47.25], [1.82, 7.16, 48.66], [0.94, 9.21, 47.42], [5.43, 9.11, 47.51], [4.2, 9.29, 45.27], [1.62, 9.26, 44.94], [0.59, 7.21, 43.77], [5.11, 7.22, 43.77], [4.15, 11.32, 41.37], [1.56, 11.32, 41.36], [0.59, 9.26, 40.1], [5.11, 9.27, 40.1], [4.15, 9.26, 37.7], [1.56, 9.27, 37.69], [0.65, 7.21, 36.36], [5.17, 7.22, 36.57], [3.96, 11.35, 34.22], [1.44, 11.34, 33.81], [0.35, 8.76, 32.37], [5.08, 9.33, 33.07]], "largest_force_eV_per_A": 0.043}, "notes_on_the_results": {"warnings": ["In r²SCAN's narrower gaps the two crystals' bands overlap, so charge that passes between them may make the offsets too small.", "Alone, the slab of CuI has rearranged, moving an atom of Cu by 1.8 Å. Its bare levels are that slab's, and the work is measured against it."]}, "run_times": ["structure search with the learned potential PET-MAD and D3 (180 atoms): 319 s on 16 vCPUs (AMD EPYC).", "r²SCAN+rVV10 potentials and edges of a bulk crystal in our DFT code, 2 runs (3 to 4 atoms): 4 to 6 s each on 16 vCPUs (AMD EPYC).", "HSE06 band edges of a bulk crystal in our DFT code, 2 runs (3 to 4 atoms): 6 to 8 s each on 16 vCPUs (AMD EPYC, Intel Xeon).", "r²SCAN+rVV10 relaxation of a slab in our DFT code, 3 runs (60 to 180 atoms): 63 to 432 s each on 16 vCPUs (AMD EPYC).", "r²SCAN+rVV10 single point of a slab in our DFT code, 3 runs (60 to 180 atoms): 71 to 251 s each on 16 vCPUs (AMD EPYC)."]}